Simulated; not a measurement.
{"material": "R-3m CuRhO₂(10-14) on Pm-3m LaAlO₃(110)", "family": "junctions of semiconductors and insulators", "design": {"substrate": "LaAlO3 Pm-3m", "film": "CuRhO2", "fit": 1}, "method": "One abrupt interface between two stoichiometric slabs in vacuum, at 0 K, with the film strained to the substrate. Indices are on the axes of each space group's standard setting. Each crystal was relaxed beforehand in r²SCAN+rVV10 in VASP. The learned potential PET-MAD ranked its faces and endings, and with D3 chose the arrangement, and but for magnetic metals and some other magnets set the film's thinning and inner displacements and each slab's far face, which DFT holds as they are. r²SCAN+rVV10 in our DFT code (PAW, 480 eV, dipole correction) relaxed up to 6 Å on each side of the interface, and the same atoms of each slab alone, for up to three pairs of endings. The values are those of the pair with the highest work of separation less the cost of its two cuts, which is the potential's less what the bare slabs gain in DFT. That pair's bare film is then compared, by its shape, with a table, made once beforehand, of the substrates that this library's calculations relaxed for the same cut of its face. Here the most like of them lies clearly above the lowest in a cell that tiles this one, of those with no more paired anions. So the film is also started from that lowest slab, strained to fit, and relaxed and run in the same way as the search's. It ends 0.35 J/m² lower, so the work of separation, the film's bare levels and the dipole are that film's. The field that carries the film's band edges to the interface in the joined cell is still fitted with the search's own film. Band edges are those of the unstrained bulk crystals in HSE06, plus any spin–orbit shift, lined up by the atoms' potentials in each slab's middle, and followed to the interface along any field there. The spin–orbit shifts of LaAlO₃ and CuRhO₂ are from r²SCAN in VASP.", "check_against_measurements": {"summary": "The valence offsets were compared with published measurements on 103 pairs, whatever face was measured, and the conduction offsets on 40, many of them derived from measured gaps. They were 0.91 and 0.93 eV off (root mean square). Half of the valence offsets were within 0.38 eV, but 19 missed by over 1 eV, and the worst by 3.9 eV. Sorted afterwards, those with a face that is said to be made neutral by a partly filled plane, or with a warning of a field, did no better than predicting no change, and those with a gap of over 6 eV were about 1.2 eV off. The work and the dipole are unchecked. About a fifth of the library was added after this comparison: most of its magnets, ordered alloys and semimetals, every crystal of over 24 atoms, and those with Pr, Nd or a noble gas.", "properties": {"valence offset": {"bar": "missed, with a mean error in a change of 0.92 eV, against a bar of 0.35 and 1.76 for predicting no change", "least_change_taken_as_resolved": "0.95 eV"}, "conduction offset": {"bar": "missed, with a mean error in a change of 0.70 eV, against a bar of 0.35 and 1.42 for predicting no change", "least_change_taken_as_resolved": "0.95 eV"}}}, "known_limit": "Our DFT code often warns that a k-mesh, which is shifted off Γ, lacks the crystal's symmetry. For 107 bulk crystals with that warning, the HSE06 gaps were within 0.1 eV of VASP's. Its effect on the slabs is untested.", "warnings": ["Nothing tests how far the two crystals would react in time, or whether this interface could be grown. Other faces, endings or oxygen contents can give very different values."], "caution": "Some of these results are doubtful; see the notes after them.", "substrate": {"formula": "LaAlO3", "space_group": "Pm-3m", "lattice_lengths_A": [3.775, 3.775, 3.775], "face": "(110)", "cells_in_the_ending": 1, "outer_planes_before_relaxing": "O, LaAlO at 1.3 Å, O₂ at 2.7 Å (the cut goes through a plane of O₂, and leaves it partly filled, with O)", "on_the_relaxed_bare_face": "each element's outermost atom lies at a depth of 0.0 Å for O, 0.9 Å for Al and 1.0 Å for La", "hse06_gap_eV": 4.87, "r2scan_rvv10_gap_without_spin_orbit_coupling_eV": 4.0, "spin_orbit_coupling_included": true, "bare_ionisation_energy_eV": 7.64, "bare_electron_affinity_eV": 2.77}, "film": {"formula": "CuRhO2", "space_group": "R-3m", "lattice_lengths_A": [3.072, 3.072, 17.074], "face": "(10-14)", "cells_in_the_ending": 1, "outer_planes_before_relaxing": "O, CuRh at 1.3 Å, O at 2.3 Å, O at 2.6 Å", "on_the_relaxed_bare_face": "each element's outermost atom lies at a depth of 0.0 Å for O, 0.9 Å for Cu and 1.0 Å for Rh", "note": "The lattice lengths are the unstrained crystal's, and the bare levels the strained film's.", "hse06_gap_eV": 2.27, "r2scan_rvv10_gap_without_spin_orbit_coupling_eV": 1.0, "spin_orbit_coupling_included": true, "bare_ionisation_energy_eV": 6.88, "bare_electron_affinity_eV": 4.61}, "fit": "3 cells of CuRhO₂(10-14) on 3 of LaAlO₃(110), with [20-2-1] along [1-11], in 60.5 Å² and 225 atoms; the film is strained by +0.3% and −2.5% in the plane and +2.1% along its normal", "values": {"valence_offset_eV": 1.81, "conduction_offset_eV": -0.79, "work_of_separation_J_per_m2": 2.02, "shortest_distance_across_A": 1.8, "interface_dipole_eV": 1.05, "alignment": "straddling (type I), with the lower conduction edge in CuRhO₂ and the higher valence edge in CuRhO₂"}, "standard_errors": {}, "definitions": {"valence_offset_eV": "The film's valence edge less the substrate's.", "conduction_offset_eV": "The film's conduction edge less the substrate's.", "work_of_separation_J_per_m2": "The energy to part the interface into two relaxed slabs, with the film still strained.", "shortest_distance_across_A": "The shortest distance between an atom of the substrate and one of the film.", "interface_dipole_eV": "How far joining raises the film's levels against the substrate's, from where a common vacuum level puts them."}, "search": ["the learned potential PET-MAD, with D3's dispersion, relaxed 32 placings, and has a work of separation of 2.31 J/m² for this one, against its own bare slabs", "LaAlO₃ ends, before relaxing and in one cell of its face, in O, LaAlO at 1.3 Å, O₂ at 2.7 Å (the cut goes through a plane of O₂, and leaves it partly filled, with O)", "CuRhO₂ ends, before relaxing and in one cell of its face, in O, CuRh at 1.3 Å, O at 2.3 Å, O at 2.6 Å"], "other_endings": [], "bonding": "shortest distance across 1.80 Å (O–Al, the film's atom first); contacts within 1.17 times their covalent radii and 0.7 Å of both atoms' shortest: O–Al 3.3 per nm² at 1.80–1.89 Å, Cu–O 5.0 per nm² at 1.83–1.90 Å, Rh–O 3.3 per nm² at 2.06–2.13 Å, O–La 3.3 per nm² at 2.12–2.48 Å", "structure": {"cell_A": [[3.775, 5.338, 0.0], [-7.55, 5.338, 0.0], [0.0, 0.0, 56.0]], "symbols": "O La Al O O O La Al O O O La Al O O O La Al O O O La Al O O O La Al O O O La Al O O O La Al O O O La Al O O O La Al O O O La Al O O O La Al O O O La Al O O O La Al O O O La Al O O O La Al O O O La Al O O O La Al O O O La Al O O O La Al O O O La Al O O O Cu Rh O O Cu Rh O O Cu Rh O O Cu Rh O O Cu Rh O O Cu Rh O O Cu Rh O O Cu Rh O O Cu Rh O O Cu Rh O O Cu Rh O O Cu Rh O O Cu Rh O O Cu Rh O O Cu Rh O O Cu Rh O O Cu Rh O O Cu Rh O O Cu Rh O O Cu Rh O O Cu Rh O O Cu Rh O O Cu Rh O O Cu Rh O O Cu Rh O O Cu Rh O O Cu Rh O O Cu Rh O O Cu Rh O O Cu Rh O", "substrate_atoms": 105, "positions_from_the_learned_potential_A": [[-5.66, 4.32, 7.22], [-3.77, 10.61, 8.19], [-1.89, 8.16, 8.29], [-3.77, 7.87, 8.12], [-1.89, 6.62, 9.43], [-1.89, 9.23, 9.75], [-3.78, 7.99, 10.93], [-5.66, 5.34, 10.9], [0.0, 0.02, 10.91], [-5.66, 4.06, 12.31], [-1.89, 6.72, 12.2], [-3.77, 5.34, 13.58], [-1.89, 8.01, 13.58], [-3.77, 8.01, 13.58], [-1.89, 6.67, 14.92], [-5.66, 4.0, 14.92], [-3.77, 8.01, 16.25], [-1.89, 5.34, 16.25], [-3.77, 5.34, 16.25], [-1.89, 9.34, 17.59], [-1.89, 6.67, 17.59], [-3.77, 5.34, 18.92], [-1.89, 8.01, 18.92], [-3.77, 8.01, 18.92], [-1.87, 6.71, 20.29], [-5.68, 4.03, 20.21], [-3.75, 8.01, 21.6], [-1.87, 5.35, 21.57], [-3.77, 5.35, 21.49], [-1.89, 9.25, 22.82], [-1.87, 6.64, 23.03], [-3.86, 5.23, 24.05], [-1.92, 7.99, 24.39], [-3.83, 7.94, 24.23], [-5.88, 4.17, 25.37], [1.89, 4.32, 7.22], [0.0, 5.28, 8.19], [1.89, 2.82, 8.29], [0.0, 2.53, 8.12], [-5.66, 6.62, 9.43], [1.89, 3.9, 9.75], [-0.0, 2.65, 10.93], [1.89, 5.34, 10.9], [0.0, 5.36, 10.91], [1.89, 4.06, 12.31], [-5.66, 6.72, 12.2], [0.0, 0.0, 13.58], [1.89, 2.67, 13.58], [0.0, 2.67, 13.58], [-5.66, 6.67, 14.92], [1.89, 4.0, 14.92], [0.0, 2.67, 16.25], [-5.66, 5.34, 16.25], [0.0, 0.0, 16.25], [1.89, 4.0, 17.59], [-5.66, 6.67, 17.59], [0.0, 0.0, 18.92], [-5.66, 8.01, 18.92], [0.0, 2.67, 18.92], [-5.69, 6.68, 20.26], [1.89, 4.0, 20.27], [-0.0, 2.67, 21.53], [-5.69, 5.32, 21.54], [3.76, 5.34, 21.6], [1.93, 4.0, 22.97], [-5.64, 6.56, 22.95], [-3.78, 10.61, 24.29], [-5.69, 7.93, 24.13], [-0.0, 2.57, 23.95], [1.72, 4.9, 25.84], [-1.89, 4.32, 7.22], [-3.77, 5.28, 8.19], [-1.89, 2.82, 8.29], [0.0, 7.87, 8.12], [1.89, 6.62, 9.43], [-1.89, 3.9, 9.75], [-0.0, 7.99, 10.93], [-1.89, 5.34, 10.9], [-3.77, 5.36, 10.91], [-1.89, 4.06, 12.31], [-1.89, 1.38, 12.2], [0.0, 5.34, 13.58], [-1.89, 2.67, 13.58], [-3.77, 2.67, 13.58], [-1.89, 1.33, 14.92], [-1.89, 4.0, 14.92], [-0.0, 8.01, 16.25], [1.89, 5.34, 16.25], [0.0, 5.34, 16.25], [-1.89, 4.0, 17.59], [-1.89, 1.33, 17.59], [0.0, 5.34, 18.92], [-1.89, 2.67, 18.92], [-0.0, 8.01, 18.92], [-1.88, 1.36, 20.29], [-1.87, 4.02, 20.23], [-0.02, 7.99, 21.6], [1.89, 5.34, 21.62], [0.01, 5.35, 21.57], [-1.88, 4.04, 22.86], [1.82, 6.63, 23.03], [-0.03, 5.43, 24.29], [-1.8, 2.8, 24.16], [-3.65, 2.75, 24.25], [-1.34, 6.82, 25.86], [-4.48, 7.22, 48.78], [0.53, 0.96, 47.06], [1.85, 2.83, 47.69], [3.3, 4.88, 46.59], [0.76, 3.95, 46.33], [-5.13, 6.3, 45.27], [-3.27, 8.93, 45.4], [-6.04, 5.01, 44.33], [2.76, 4.11, 44.1], [1.9, 2.88, 43.08], [0.01, 0.21, 43.08], [1.03, 1.65, 42.06], [2.29, 6.12, 41.79], [-3.6, 8.45, 40.77], [-5.49, 5.78, 40.77], [-4.47, 7.22, 39.75], [0.57, 1.01, 39.49], [3.48, 5.12, 38.47], [1.59, 2.45, 38.47], [2.61, 3.89, 37.45], [0.1, 3.02, 37.18], [-5.79, 5.35, 36.16], [-3.91, 8.02, 36.16], [-2.89, 9.46, 35.14], [2.15, 3.25, 34.88], [1.29, 2.02, 33.85], [3.17, 4.69, 33.86], [0.42, 0.79, 32.84], [1.69, 5.26, 32.57], [-4.22, 7.58, 31.6], [-6.1, 4.92, 31.56], [-5.08, 6.38, 30.56], [-0.03, 0.15, 30.25], [2.88, 4.34, 29.12], [0.98, 1.62, 29.28], [1.93, 3.11, 28.2], [-0.53, 2.1, 27.97], [-2.5, 9.52, 27.22], [-4.52, 7.13, 27.06], [-6.04, 7.35, 25.8], [0.55, 3.66, 48.78], [-1.98, 2.74, 47.06], [-0.67, 4.61, 47.69], [0.79, 6.66, 46.59], [-1.76, 5.72, 46.33], [-0.1, 2.74, 45.27], [1.76, 5.37, 45.4], [-1.01, 1.45, 44.33], [0.25, 5.89, 44.1], [-0.62, 4.66, 43.08], [-2.51, 1.99, 43.08], [-1.49, 3.43, 42.06], [-0.22, 7.9, 41.79], [1.43, 4.89, 40.77], [-0.46, 2.22, 40.77], [0.56, 3.66, 39.75], [-1.95, 2.79, 39.49], [0.96, 6.9, 38.47], [-0.93, 4.23, 38.47], [0.09, 5.67, 37.45], [-2.41, 4.8, 37.18], [-0.76, 1.79, 36.16], [1.12, 4.46, 36.16], [2.14, 5.9, 35.14], [-0.36, 5.03, 34.88], [-1.23, 3.8, 33.85], [0.66, 6.47, 33.86], [-2.1, 2.57, 32.84], [-0.83, 7.04, 32.57], [0.79, 4.04, 31.58], [-1.07, 1.36, 31.55], [-0.06, 2.82, 30.55], [-2.57, 1.9, 30.25], [0.41, 5.99, 29.15], [-1.53, 3.33, 29.24], [-0.47, 4.75, 28.15], [-3.08, 3.82, 28.02], [2.34, 6.1, 27.07], [0.47, 3.48, 26.84], [-1.34, 3.85, 25.65], [-1.96, 5.44, 48.78], [-4.5, 4.52, 47.06], [-3.18, 6.39, 47.69], [-1.73, 8.44, 46.59], [-4.28, 7.5, 46.33], [-2.62, 4.52, 45.27], [-0.75, 7.15, 45.4], [-3.52, 3.23, 44.33], [-2.27, 7.67, 44.1], [-3.14, 6.44, 43.08], [-5.03, 3.77, 43.08], [-4.01, 5.21, 42.06], [-2.74, 9.68, 41.79], [-1.09, 6.67, 40.77], [-2.98, 4.0, 40.77], [-1.96, 5.44, 39.75], [-4.46, 4.57, 39.49], [-1.55, 8.68, 38.47], [-3.44, 6.01, 38.47], [-2.42, 7.45, 37.45], [-4.93, 6.58, 37.18], [-3.28, 3.57, 36.16], [-1.39, 6.24, 36.16], [-0.37, 7.68, 35.14], [-2.88, 6.81, 34.88], [-3.74, 5.58, 33.85], [-1.86, 8.25, 33.86], [-4.61, 4.35, 32.84], [-3.35, 8.82, 32.57], [-1.68, 5.77, 31.59], [-3.58, 3.13, 31.55], [-2.54, 4.55, 30.54], [-5.08, 3.7, 30.29], [-2.13, 7.85, 29.21], [-4.04, 5.13, 29.3], [-2.97, 6.54, 28.3], [-5.54, 5.74, 28.09], [-0.34, 7.93, 27.03], [-2.1, 5.27, 26.97], [-3.77, 5.63, 26.14]], "relaxed_positions_A": [[-5.66, 4.32, 7.22], [-3.77, 10.61, 8.19], [-1.89, 8.16, 8.29], [-3.77, 7.87, 8.12], [-1.89, 6.62, 9.43], [-1.89, 9.23, 9.75], [-3.78, 7.99, 10.93], [-5.66, 5.34, 10.9], [0.0, 0.02, 10.91], [-5.66, 4.06, 12.31], [-1.89, 6.72, 12.2], [-3.77, 5.34, 13.58], [-1.89, 8.01, 13.58], [-3.77, 8.01, 13.58], [-1.89, 6.67, 14.92], [-5.66, 4.0, 14.92], [-3.77, 8.01, 16.25], [-1.89, 5.34, 16.25], [-3.77, 5.34, 16.25], [-1.89, 9.34, 17.59], [-1.89, 6.67, 17.59], [-3.77, 5.34, 18.92], [-1.89, 8.01, 18.92], [-3.77, 8.01, 18.92], [-1.87, 6.71, 20.3], [-5.69, 4.03, 20.21], [-3.75, 8.01, 21.62], [-1.87, 5.35, 21.58], [-3.77, 5.35, 21.49], [-1.9, 9.25, 22.84], [-1.87, 6.64, 23.05], [-3.86, 5.22, 24.06], [-1.93, 7.99, 24.42], [-3.84, 7.94, 24.26], [-5.87, 4.17, 25.41], [1.89, 4.32, 7.22], [0.0, 5.28, 8.19], [1.89, 2.82, 8.29], [0.0, 2.53, 8.12], [-5.66, 6.62, 9.43], [1.89, 3.9, 9.75], [-0.0, 2.65, 10.93], [1.89, 5.34, 10.9], [0.0, 5.36, 10.91], [1.89, 4.06, 12.31], [-5.66, 6.72, 12.2], [0.0, 0.0, 13.58], [1.89, 2.67, 13.58], [0.0, 2.67, 13.58], [-5.66, 6.67, 14.92], [1.89, 4.0, 14.92], [0.0, 2.67, 16.25], [-5.66, 5.34, 16.25], [0.0, 0.0, 16.25], [1.89, 4.0, 17.59], [-5.66, 6.67, 17.59], [0.0, 0.0, 18.92], [-5.66, 8.01, 18.92], [0.0, 2.67, 18.92], [-5.69, 6.69, 20.27], [1.89, 4.01, 20.28], [-0.0, 2.66, 21.55], [-5.69, 5.32, 21.56], [3.76, 5.34, 21.61], [1.92, 4.0, 22.99], [-5.64, 6.56, 22.96], [-3.78, 10.61, 24.33], [-5.7, 7.94, 24.15], [-0.01, 2.57, 23.97], [1.72, 4.89, 25.87], [-1.89, 4.32, 7.22], [-3.77, 5.28, 8.19], [-1.89, 2.82, 8.29], [0.0, 7.87, 8.12], [1.89, 6.62, 9.43], [-1.89, 3.9, 9.75], [-0.0, 7.99, 10.93], [-1.89, 5.34, 10.9], [-3.77, 5.36, 10.91], [-1.89, 4.06, 12.31], [-1.89, 1.38, 12.2], [0.0, 5.34, 13.58], [-1.89, 2.67, 13.58], [-3.77, 2.67, 13.58], [-1.89, 1.33, 14.92], [-1.89, 4.0, 14.92], [0.0, 8.01, 16.25], [1.89, 5.34, 16.25], [0.0, 5.34, 16.25], [-1.89, 4.0, 17.59], [-1.89, 1.33, 17.59], [0.0, 5.34, 18.92], [-1.89, 2.67, 18.92], [0.0, 8.01, 18.92], [-1.88, 1.36, 20.3], [-1.87, 4.03, 20.23], [-0.01, 7.99, 21.6], [1.89, 5.34, 21.63], [0.01, 5.35, 21.58], [-1.88, 4.04, 22.88], [1.82, 6.63, 23.04], [-0.03, 5.43, 24.31], [-1.81, 2.8, 24.17], [-3.66, 2.75, 24.25], [-1.32, 6.83, 25.89], [-4.46, 7.24, 48.79], [0.55, 0.97, 47.06], [1.87, 2.84, 47.7], [3.32, 4.89, 46.6], [0.77, 3.96, 46.34], [-5.11, 6.31, 45.27], [-3.25, 8.94, 45.41], [-6.02, 5.02, 44.33], [2.78, 4.12, 44.1], [1.91, 2.89, 43.08], [0.02, 0.22, 43.08], [1.05, 1.66, 42.06], [2.31, 6.13, 41.8], [-3.59, 8.46, 40.78], [-5.48, 5.79, 40.78], [-4.45, 7.23, 39.76], [0.59, 1.02, 39.49], [3.5, 5.13, 38.47], [1.61, 2.46, 38.47], [2.63, 3.9, 37.45], [0.12, 3.03, 37.19], [-5.78, 5.36, 36.17], [-3.89, 8.03, 36.17], [-2.87, 9.47, 35.15], [2.17, 3.26, 34.88], [1.31, 2.03, 33.86], [3.19, 4.7, 33.86], [0.44, 0.8, 32.84], [1.7, 5.27, 32.58], [-4.2, 7.59, 31.6], [-6.09, 4.93, 31.57], [-5.06, 6.39, 30.57], [-0.01, 0.15, 30.27], [2.87, 4.34, 29.17], [0.99, 1.62, 29.28], [1.93, 3.12, 28.22], [-0.54, 2.09, 27.99], [-2.55, 9.44, 27.26], [-4.52, 7.12, 27.07], [-6.05, 7.36, 25.82], [0.57, 3.68, 48.79], [-1.96, 2.75, 47.06], [-0.65, 4.62, 47.7], [0.81, 6.67, 46.6], [-1.74, 5.74, 46.34], [-0.08, 2.75, 45.27], [1.78, 5.38, 45.41], [-0.99, 1.46, 44.33], [0.26, 5.9, 44.1], [-0.6, 4.67, 43.08], [-2.49, 2.0, 43.08], [-1.47, 3.44, 42.06], [-0.2, 7.91, 41.8], [1.45, 4.9, 40.78], [-0.44, 2.23, 40.78], [0.58, 3.67, 39.76], [-1.93, 2.8, 39.49], [0.98, 6.91, 38.47], [-0.91, 4.24, 38.47], [0.11, 5.68, 37.45], [-2.4, 4.81, 37.19], [-0.74, 1.8, 36.17], [1.14, 4.47, 36.17], [2.16, 5.91, 35.15], [-0.35, 5.04, 34.88], [-1.21, 3.81, 33.86], [0.68, 6.48, 33.86], [-2.08, 2.58, 32.84], [-0.81, 7.05, 32.58], [0.81, 4.05, 31.58], [-1.06, 1.37, 31.56], [-0.04, 2.83, 30.56], [-2.56, 1.9, 30.27], [0.4, 6.0, 29.18], [-1.53, 3.34, 29.26], [-0.47, 4.75, 28.16], [-3.07, 3.82, 28.04], [2.35, 6.09, 27.11], [0.47, 3.48, 26.87], [-1.34, 3.83, 25.68], [-1.94, 5.46, 48.79], [-4.48, 4.53, 47.06], [-3.16, 6.4, 47.7], [-1.71, 8.45, 46.6], [-4.26, 7.52, 46.34], [-2.6, 4.53, 45.27], [-0.74, 7.16, 45.41], [-3.5, 3.24, 44.33], [-2.25, 7.68, 44.1], [-3.12, 6.45, 43.08], [-5.01, 3.78, 43.08], [-3.99, 5.22, 42.06], [-2.72, 9.69, 41.8], [-1.07, 6.68, 40.78], [-2.96, 4.01, 40.78], [-1.94, 5.45, 39.76], [-4.45, 4.58, 39.49], [-1.54, 8.69, 38.47], [-3.43, 6.02, 38.47], [-2.4, 7.46, 37.45], [-4.91, 6.59, 37.19], [-3.26, 3.58, 36.17], [-1.38, 6.25, 36.17], [-0.35, 7.69, 35.15], [-2.86, 6.82, 34.88], [-3.73, 5.59, 33.86], [-1.84, 8.26, 33.86], [-4.59, 4.36, 32.84], [-3.33, 8.83, 32.58], [-1.67, 5.8, 31.58], [-3.57, 3.14, 31.56], [-2.53, 4.57, 30.55], [-5.07, 3.71, 30.3], [-2.11, 7.82, 29.25], [-4.04, 5.14, 29.3], [-2.96, 6.54, 28.32], [-5.54, 5.73, 28.08], [-0.34, 7.93, 27.07], [-2.09, 5.26, 26.98], [-3.75, 5.65, 26.14]], "largest_force_eV_per_A": 0.021}, "notes_on_the_results": {"warnings": ["LaAlO₃'s bare levels, and so the dipole, are those of its partly filled plane, and may be far from a real surface's. So may the line-up, where the crystals hardly bond.", "Alone, the slab of CuRhO₂ carries a field, by which its bare levels were moved 0.14 eV.", "Alone, the slab of CuRhO₂ has states deep in its gap, as a face that isn't fully reconstructed does. Its bare levels, the dipole and the work may therefore be far from a real surface's, and so may the line-up where the crystals hardly bond.", "The joined cell has next to no gap in r²SCAN, so the offsets depend on how the states there are filled.", "The joined cell has rearranged, moving an atom of O in LaAlO₃ by 2.9 Å, and another search could end elsewhere.", "The crystals have begun to react or mix, and the values include that. These atoms have lost at least half of their shortest bonds to their own crystal, and are bonded to the other: 1 O of LaAlO₃ (from Al to Cu).", "Alone, the slab of LaAlO₃ has rearranged, moving an atom of O by 2.4 Å. Its bare levels are that slab's, and the work is measured against it.", "Alone, the slab of CuRhO₂ has rearranged, moving an atom of O by 2.3 Å. Its bare levels are that slab's, and the work is measured against it.", "The joined cell is the search's own, and wasn't started again from the lower bare film, so it may not be the lowest. A lower one would have a higher work, and could have another line-up and dipole.", "The comparison with measurements had each search's own bare slabs and joined cell, so it doesn't test a work that is found this way."]}, "run_times": ["structure search with the learned potential PET-MAD and D3 (225 atoms): 714 s on 16 vCPUs (AMD EPYC).", "r²SCAN+rVV10 potentials and edges of a bulk crystal in our DFT code, 2 runs (4 to 5 atoms): 4 to 7 s each on 16 vCPUs (AMD EPYC).", "HSE06 band edges of a bulk crystal in our DFT code, 2 runs (4 to 5 atoms): 5 to 7 s each on 16 vCPUs (AMD EPYC).", "r²SCAN+rVV10 relaxation of a slab in our DFT code, 3 runs (105 to 225 atoms): 137 to 1,709 s each on 16 vCPUs (Intel Xeon).", "r²SCAN+rVV10 single point of a slab in our DFT code, 3 runs (105 to 225 atoms): 135 to 650 s each on 16 vCPUs (Intel Xeon).", "r²SCAN+rVV10 relaxation of the film that starts from the table's slab in our DFT code (120 atoms): 672 s on 16 vCPUs (Intel Xeon).", "r²SCAN+rVV10 single point of the film that starts from the table's slab in our DFT code (120 atoms): 150 s on 16 vCPUs (Intel Xeon).", "HSE06 band edges of LaAlO₃, at listed points and over the zone, in our DFT code (5 atoms): 9 s on 16 vCPUs (AMD EPYC).", "HSE06 band edges of CuRhO₂, at listed points and over the zone, in our DFT code (4 atoms): 11 s on 16 vCPUs (AMD EPYC)."]}